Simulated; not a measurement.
{"material": "Fm-3m KBr(110) on P2₁/m V₂O₅(001)", "family": "junctions of semiconductors and insulators", "design": {"substrate": "V2O5", "film": "KBr", "fit": 1}, "method": "One abrupt interface between two stoichiometric slabs in vacuum, at 0 K, with the film strained to the substrate. Indices are on the axes of each space group's standard setting. Each crystal was relaxed beforehand in r²SCAN+rVV10 in VASP. The learned potential PET-MAD ranked its faces and endings, and with D3 chose the arrangement, and but for magnetic metals and some other magnets set the film's thinning and inner displacements and each slab's far face, which DFT holds as they are. r²SCAN+rVV10 in our DFT code (PAW, 480 eV, dipole correction) relaxed up to 6 Å on each side of the interface, and the same atoms of each slab alone, for up to three pairs of endings. The values are those of the pair with the highest work of separation less the cost of its two cuts, which is the potential's less what the bare slabs gain in DFT. Band edges are those of the unstrained bulk crystals in HSE06, plus any spin–orbit shift from r²SCAN in VASP, lined up by the atoms' potentials in each slab's middle, and followed to the interface along any field there.", "check_against_measurements": {"summary": "The valence offsets were compared with published measurements on 103 pairs, whatever face was measured, and the conduction offsets on 40, many of them derived from measured gaps. They were 0.91 and 0.93 eV off (root mean square). Half of the valence offsets were within 0.38 eV, but 19 missed by over 1 eV, and the worst by 3.9 eV. Sorted afterwards, those with a face that is said to be made neutral by a partly filled plane, or with a warning of a field, did no better than predicting no change, and those with a gap of over 6 eV were about 1.2 eV off. The work and the dipole are unchecked. About a fifth of the library was added after this comparison: most of its magnets, ordered alloys and semimetals, every crystal of over 24 atoms, and those with Pr, Nd or a noble gas.", "properties": {"valence offset": {"bar": "missed, with a mean error in a change of 0.92 eV, against a bar of 0.35 and 1.76 for predicting no change", "least_change_taken_as_resolved": "0.95 eV"}, "conduction offset": {"bar": "missed, with a mean error in a change of 0.70 eV, against a bar of 0.35 and 1.42 for predicting no change", "least_change_taken_as_resolved": "0.95 eV"}}}, "known_limit": "Our DFT code often warns that a k-mesh, which is shifted off Γ, lacks the crystal's symmetry. For 107 bulk crystals with that warning, the HSE06 gaps were within 0.1 eV of VASP's. Its effect on the slabs is untested.", "warnings": ["Nothing tests how far the two crystals would react in time, or whether this interface could be grown. Other faces, endings or oxygen contents can give very different values."], "caution": "Some of these results are doubtful; see the notes after them.", "substrate": {"formula": "V2O5", "space_group": "P2_1/m", "lattice_lengths_A": [6.248, 3.549, 6.996], "face": "(001)", "cells_in_the_ending": 1, "outer_planes_before_relaxing": "O, VO at 1.5 Å, O₂ at 2.2 Å, V at 2.8 Å", "on_the_relaxed_bare_face": "each element's outermost atom lies at a depth of 0.0 Å for O and 1.5 Å for V", "hse06_gap_eV": 2.83, "r2scan_rvv10_gap_without_spin_orbit_coupling_eV": 1.75, "spin_orbit_coupling_included": false, "bare_ionisation_energy_eV": 9.77, "bare_electron_affinity_eV": 6.94}, "film": {"formula": "KBr", "space_group": "Fm-3m", "lattice_lengths_A": [6.545, 6.545, 6.545], "face": "(110)", "cells_in_the_ending": 1, "outer_planes_before_relaxing": "KBr, KBr at 2.3 Å", "on_the_relaxed_bare_face": "each element's outermost atom lies at a depth of 0.0 Å for Br and 0.1 Å for K", "note": "The lattice lengths are the unstrained crystal's, and the bare levels the strained film's.", "hse06_gap_eV": 5.52, "r2scan_rvv10_gap_without_spin_orbit_coupling_eV": 5.05, "spin_orbit_coupling_included": true, "bare_ionisation_energy_eV": 6.49, "bare_electron_affinity_eV": 0.97}, "fit": "3 cells of KBr(110) on 4 of V₂O₅(001), with [001] along [100], in 88.7 Å² and 216 atoms; the film is strained by +2.2% and −4.5% in the plane and −0.7% along its normal", "values": {"valence_offset_eV": 2.1, "conduction_offset_eV": 4.78, "work_of_separation_J_per_m2": 0.24, "shortest_distance_across_A": 2.61, "interface_dipole_eV": -1.18, "alignment": "staggered (type II), with the lower conduction edge in V₂O₅ and the higher valence edge in KBr"}, "standard_errors": {}, "definitions": {"valence_offset_eV": "The film's valence edge less the substrate's.", "conduction_offset_eV": "The film's conduction edge less the substrate's.", "work_of_separation_J_per_m2": "The energy to part the interface into two relaxed slabs, with the film still strained.", "shortest_distance_across_A": "The shortest distance between an atom of the substrate and one of the film.", "interface_dipole_eV": "How far joining raises the film's levels against the substrate's, from where a common vacuum level puts them."}, "search": ["the learned potential PET-MAD, with D3's dispersion, relaxed 32 placings, and has a work of separation of 0.43 J/m² for this one", "V₂O₅ ends, before relaxing and in one cell of its face, in O, VO at 1.5 Å, O₂ at 2.2 Å, V at 2.8 Å", "KBr ends, before relaxing and in one cell of its face, in KBr, KBr at 2.3 Å"], "other_endings": [], "bonding": "shortest distance across 2.61 Å (K–O, the film's atom first); contacts within 1.17 times their covalent radii and 0.7 Å of both atoms' shortest: K–O 4.5 per nm² at 2.61–3.15 Å", "structure": {"cell_A": [[0.0, 6.248, 0.0], [-14.196, 0.0, 0.0], [0.0, 0.0, 53.76]], "symbols": "O O V O O V O O V O O V O O O O V O O V O O V O O V O O O O V O O V O O V O O V O O O O V O O V O O V O O V O O O O V O O V O O V O O V O O O O V O O V O O V O O V O O O O V O O V O O V O O V O O O O V O O V O O V O O V O O O O V O O V O O V O O V O O O O V O O V O O V O O V O O O O V O O V O O V O O V O O O O V O O V O O V O O V O O K Br K Br K Br K Br K Br K Br K Br K Br K Br K Br K Br K Br K Br K Br K Br K Br K Br K Br K Br K Br K Br K Br K Br K Br", "substrate_atoms": 168, "positions_from_the_learned_potential_A": [[-7.98, 1.88, 7.25], [-7.99, 5.88, 8.63], [-7.98, 1.48, 8.75], [-9.76, 1.51, 9.36], [-7.99, 3.38, 9.49], [-7.99, 4.91, 10.05], [-9.76, 5.21, 10.51], [-7.99, 0.82, 10.99], [-9.76, 1.13, 11.44], [-9.76, 2.66, 11.97], [-7.99, 4.53, 12.14], [-9.76, 4.57, 12.74], [-9.76, 0.15, 12.87], [-7.99, 1.95, 14.24], [-9.76, 4.15, 14.25], [-7.99, 5.95, 15.62], [-7.99, 1.55, 15.77], [-9.76, 1.56, 16.37], [-7.99, 3.43, 16.52], [-7.99, 4.97, 17.05], [-9.76, 5.29, 17.52], [-7.99, 0.85, 17.97], [-9.76, 1.16, 18.44], [-9.76, 2.71, 18.97], [-7.99, 4.58, 19.12], [-9.76, 4.58, 19.72], [-9.76, 0.19, 19.87], [-7.99, 1.99, 21.24], [-9.76, 4.18, 21.25], [-7.97, 6.02, 22.64], [-7.98, 1.61, 22.75], [-9.75, 1.63, 23.36], [-7.98, 3.51, 23.52], [-7.98, 5.04, 24.05], [-9.75, 5.34, 24.51], [-7.98, 0.96, 25.01], [-9.76, 1.28, 25.41], [-9.76, 2.8, 25.97], [-7.98, 4.67, 26.16], [-9.77, 4.73, 26.71], [-9.78, 0.29, 26.86], [-9.82, 4.28, 28.22], [-4.43, 1.88, 7.25], [-4.44, 5.88, 8.63], [-4.43, 1.48, 8.75], [-6.21, 1.51, 9.36], [-4.44, 3.38, 9.49], [-4.44, 4.91, 10.05], [-6.21, 5.21, 10.51], [-4.44, 0.82, 10.99], [-6.21, 1.13, 11.44], [-6.21, 2.66, 11.97], [-4.44, 4.53, 12.14], [-6.21, 4.57, 12.74], [-6.21, 0.15, 12.87], [-4.44, 1.95, 14.24], [-6.21, 4.15, 14.25], [-4.44, 5.95, 15.62], [-4.44, 1.55, 15.77], [-6.21, 1.56, 16.37], [-4.44, 3.43, 16.52], [-4.44, 4.97, 17.05], [-6.21, 5.29, 17.52], [-4.44, 0.85, 17.97], [-6.21, 1.16, 18.44], [-6.21, 2.71, 18.97], [-4.44, 4.58, 19.12], [-6.21, 4.58, 19.72], [-6.21, 0.19, 19.87], [-4.44, 1.99, 21.24], [-6.21, 4.18, 21.25], [-4.45, 6.02, 22.64], [-4.44, 1.61, 22.75], [-6.21, 1.64, 23.38], [-4.45, 3.51, 23.52], [-4.44, 5.04, 24.05], [-6.21, 5.34, 24.54], [-4.44, 0.96, 25.01], [-6.21, 1.27, 25.44], [-6.21, 2.79, 26.01], [-4.44, 4.67, 26.15], [-6.21, 4.72, 26.76], [-6.21, 0.28, 26.9], [-6.2, 4.27, 28.28], [-0.88, 1.88, 7.25], [-0.89, 5.88, 8.63], [-0.89, 1.48, 8.75], [-2.66, 1.51, 9.36], [-0.89, 3.38, 9.49], [-0.89, 4.91, 10.05], [-2.66, 5.21, 10.51], [-0.89, 0.82, 10.99], [-2.67, 1.13, 11.44], [-2.66, 2.66, 11.97], [-0.89, 4.53, 12.14], [-2.66, 4.57, 12.74], [-2.66, 0.15, 12.87], [-0.89, 1.95, 14.24], [-2.66, 4.15, 14.25], [-0.89, 5.95, 15.62], [-0.89, 1.55, 15.77], [-2.66, 1.56, 16.37], [-0.89, 3.43, 16.52], [-0.89, 4.97, 17.05], [-2.66, 5.29, 17.52], [-0.89, 0.85, 17.97], [-2.66, 1.16, 18.44], [-2.66, 2.71, 18.97], [-0.89, 4.58, 19.12], [-2.66, 4.58, 19.72], [-2.66, 0.19, 19.87], [-0.89, 1.99, 21.24], [-2.66, 4.18, 21.25], [-0.9, 6.02, 22.62], [-0.89, 1.6, 22.74], [-2.67, 1.63, 23.36], [-0.9, 3.5, 23.5], [-0.89, 5.03, 24.03], [-2.67, 5.34, 24.51], [-0.89, 0.97, 24.97], [-2.66, 1.28, 25.41], [-2.66, 2.8, 25.97], [-0.89, 4.68, 26.08], [-2.65, 4.73, 26.71], [-2.64, 0.29, 26.86], [-2.58, 4.28, 28.21], [-11.53, 1.88, 7.25], [-11.54, 5.88, 8.63], [-11.53, 1.48, 8.75], [-13.31, 1.51, 9.36], [-11.54, 3.38, 9.49], [-11.54, 4.91, 10.05], [-13.31, 5.21, 10.51], [-11.54, 0.82, 10.99], [-13.31, 1.13, 11.44], [-13.31, 2.66, 11.97], [-11.54, 4.53, 12.14], [-13.31, 4.57, 12.74], [-13.31, 0.15, 12.87], [-11.53, 1.95, 14.24], [-13.31, 4.15, 14.25], [-11.53, 5.95, 15.62], [-11.53, 1.55, 15.77], [-13.31, 1.56, 16.37], [-11.53, 3.43, 16.52], [-11.53, 4.97, 17.05], [-13.31, 5.29, 17.52], [-11.53, 0.85, 17.97], [-13.31, 1.16, 18.44], [-13.31, 2.71, 18.97], [-11.53, 4.58, 19.12], [-13.31, 4.58, 19.72], [-13.31, 0.19, 19.87], [-11.53, 1.99, 21.24], [-13.31, 4.18, 21.25], [-11.52, 6.02, 22.62], [-11.53, 1.6, 22.75], [-13.31, 1.63, 23.35], [-11.52, 3.5, 23.5], [-11.53, 5.03, 24.03], [-13.31, 5.34, 24.48], [-11.53, 0.97, 24.98], [-13.31, 1.29, 25.39], [-13.31, 2.8, 25.95], [-11.53, 4.68, 26.08], [-13.31, 4.74, 26.67], [-13.31, 0.3, 26.84], [-13.31, 4.28, 28.17], [-1.47, 0.46, 46.45], [-1.46, 3.59, 46.51], [-3.83, 3.59, 44.28], [-13.3, 0.47, 44.25], [-1.47, 0.46, 41.94], [-1.47, 3.59, 41.94], [-13.3, 3.59, 39.64], [-3.83, 0.46, 39.64], [-1.47, 0.46, 37.35], [-1.47, 3.59, 37.35], [-13.3, 3.59, 35.05], [-13.3, 0.46, 35.05], [-1.53, 0.46, 32.54], [-1.53, 3.58, 32.83], [-13.3, 3.54, 30.68], [-13.3, 0.44, 30.5], [-6.21, 0.46, 46.45], [-6.19, 3.59, 46.51], [-8.56, 3.59, 44.28], [-3.84, 0.47, 44.25], [-6.2, 0.46, 41.94], [-6.2, 3.59, 41.94], [-3.83, 3.59, 39.64], [-8.57, 0.46, 39.64], [-6.2, 0.46, 37.35], [-6.2, 3.59, 37.35], [-3.83, 3.59, 35.05], [-3.83, 0.46, 35.05], [-6.2, 0.47, 32.63], [-6.2, 3.6, 32.86], [-4.02, 3.61, 30.4], [-3.92, 0.49, 30.43], [-10.94, 0.46, 46.45], [-10.92, 3.59, 46.51], [-13.29, 3.59, 44.28], [-8.57, 0.47, 44.25], [-10.93, 0.46, 41.94], [-10.93, 3.59, 41.94], [-8.57, 3.59, 39.64], [-13.3, 0.46, 39.64], [-10.93, 0.46, 37.35], [-10.93, 3.59, 37.35], [-8.57, 3.59, 35.05], [-8.57, 0.46, 35.05], [-10.87, 0.46, 32.55], [-10.86, 3.58, 32.83], [-8.4, 3.61, 30.4], [-8.49, 0.49, 30.43]], "relaxed_positions_A": [[-7.98, 1.88, 7.25], [-7.99, 5.88, 8.63], [-7.98, 1.48, 8.75], [-9.76, 1.51, 9.36], [-7.99, 3.38, 9.49], [-7.99, 4.91, 10.05], [-9.76, 5.21, 10.51], [-7.99, 0.82, 10.99], [-9.76, 1.13, 11.44], [-9.76, 2.66, 11.97], [-7.99, 4.53, 12.14], [-9.76, 4.57, 12.74], [-9.76, 0.15, 12.87], [-7.99, 1.95, 14.24], [-9.76, 4.15, 14.25], [-7.99, 5.95, 15.62], [-7.99, 1.55, 15.77], [-9.76, 1.56, 16.37], [-7.99, 3.43, 16.52], [-7.99, 4.97, 17.05], [-9.76, 5.29, 17.52], [-7.99, 0.85, 17.97], [-9.76, 1.16, 18.44], [-9.76, 2.71, 18.97], [-7.99, 4.58, 19.12], [-9.76, 4.58, 19.72], [-9.76, 0.19, 19.87], [-7.99, 1.99, 21.24], [-9.76, 4.18, 21.25], [-7.97, 6.01, 22.63], [-7.98, 1.62, 22.75], [-9.75, 1.63, 23.36], [-7.98, 3.5, 23.52], [-7.98, 5.04, 24.05], [-9.75, 5.34, 24.52], [-7.98, 0.93, 24.98], [-9.76, 1.24, 25.43], [-9.76, 2.77, 25.97], [-7.98, 4.65, 26.15], [-9.77, 4.69, 26.71], [-9.77, 0.27, 26.86], [-9.82, 4.24, 28.22], [-4.43, 1.88, 7.25], [-4.44, 5.88, 8.63], [-4.43, 1.48, 8.75], [-6.21, 1.51, 9.36], [-4.44, 3.38, 9.49], [-4.44, 4.91, 10.05], [-6.21, 5.21, 10.51], [-4.44, 0.82, 10.99], [-6.21, 1.13, 11.44], [-6.21, 2.66, 11.97], [-4.44, 4.53, 12.14], [-6.21, 4.57, 12.74], [-6.21, 0.15, 12.87], [-4.44, 1.95, 14.24], [-6.21, 4.15, 14.25], [-4.44, 5.95, 15.62], [-4.44, 1.55, 15.77], [-6.21, 1.56, 16.37], [-4.44, 3.43, 16.52], [-4.44, 4.97, 17.05], [-6.21, 5.29, 17.52], [-4.44, 0.85, 17.97], [-6.21, 1.16, 18.44], [-6.21, 2.71, 18.97], [-4.44, 4.58, 19.12], [-6.21, 4.58, 19.72], [-6.21, 0.19, 19.87], [-4.44, 1.99, 21.24], [-6.21, 4.18, 21.25], [-4.45, 6.01, 22.63], [-4.44, 1.62, 22.75], [-6.21, 1.63, 23.37], [-4.44, 3.5, 23.51], [-4.44, 5.03, 24.05], [-6.21, 5.34, 24.54], [-4.44, 0.93, 24.98], [-6.21, 1.24, 25.45], [-6.21, 2.77, 26.0], [-4.44, 4.65, 26.15], [-6.21, 4.68, 26.75], [-6.21, 0.26, 26.88], [-6.21, 4.24, 28.27], [-0.88, 1.88, 7.25], [-0.89, 5.88, 8.63], [-0.89, 1.48, 8.75], [-2.66, 1.51, 9.36], [-0.89, 3.38, 9.49], [-0.89, 4.91, 10.05], [-2.66, 5.21, 10.51], [-0.89, 0.82, 10.99], [-2.67, 1.13, 11.44], [-2.66, 2.66, 11.97], [-0.89, 4.53, 12.14], [-2.66, 4.57, 12.74], [-2.66, 0.15, 12.87], [-0.89, 1.95, 14.24], [-2.66, 4.15, 14.25], [-0.89, 5.95, 15.62], [-0.89, 1.55, 15.77], [-2.66, 1.56, 16.37], [-0.89, 3.43, 16.52], [-0.89, 4.97, 17.05], [-2.66, 5.29, 17.52], [-0.89, 0.85, 17.97], [-2.66, 1.16, 18.44], [-2.66, 2.71, 18.97], [-0.89, 4.58, 19.12], [-2.66, 4.58, 19.72], [-2.66, 0.19, 19.87], [-0.89, 1.99, 21.24], [-2.66, 4.18, 21.25], [-0.9, 6.01, 22.61], [-0.89, 1.61, 22.75], [-2.67, 1.62, 23.35], [-0.89, 3.49, 23.5], [-0.89, 5.03, 24.03], [-2.67, 5.34, 24.52], [-0.89, 0.93, 24.96], [-2.66, 1.24, 25.43], [-2.66, 2.77, 25.97], [-0.89, 4.65, 26.09], [-2.65, 4.69, 26.71], [-2.65, 0.27, 26.86], [-2.6, 4.24, 28.22], [-11.53, 1.88, 7.25], [-11.54, 5.88, 8.63], [-11.53, 1.48, 8.75], [-13.31, 1.51, 9.36], [-11.54, 3.38, 9.49], [-11.54, 4.91, 10.05], [-13.31, 5.21, 10.51], [-11.54, 0.82, 10.99], [-13.31, 1.13, 11.44], [-13.31, 2.66, 11.97], [-11.54, 4.53, 12.14], [-13.31, 4.57, 12.74], [-13.31, 0.15, 12.87], [-11.53, 1.95, 14.24], [-13.31, 4.15, 14.25], [-11.53, 5.95, 15.62], [-11.53, 1.55, 15.77], [-13.31, 1.56, 16.37], [-11.53, 3.43, 16.52], [-11.53, 4.97, 17.05], [-13.31, 5.29, 17.52], [-11.53, 0.85, 17.97], [-13.31, 1.16, 18.44], [-13.31, 2.71, 18.97], [-11.53, 4.58, 19.12], [-13.31, 4.58, 19.72], [-13.31, 0.19, 19.87], [-11.53, 1.99, 21.24], [-13.31, 4.18, 21.25], [-11.52, 6.01, 22.61], [-11.53, 1.61, 22.75], [-13.31, 1.62, 23.34], [-11.53, 3.49, 23.5], [-11.53, 5.03, 24.03], [-13.31, 5.34, 24.5], [-11.53, 0.93, 24.96], [-13.31, 1.25, 25.41], [-13.31, 2.78, 25.95], [-11.53, 4.65, 26.09], [-13.31, 4.69, 26.68], [-13.31, 0.27, 26.84], [-13.31, 4.24, 28.18], [-1.48, 0.46, 46.43], [-1.46, 3.59, 46.49], [-3.83, 3.59, 44.26], [-13.3, 0.47, 44.23], [-1.47, 0.47, 41.92], [-1.47, 3.59, 41.92], [-13.3, 3.59, 39.62], [-3.84, 0.47, 39.62], [-1.47, 0.47, 37.33], [-1.47, 3.59, 37.33], [-13.3, 3.59, 35.03], [-13.3, 0.47, 35.03], [-1.54, 0.46, 32.65], [-1.56, 3.58, 32.74], [-13.3, 3.54, 30.7], [-13.3, 0.43, 30.52], [-6.21, 0.46, 46.43], [-6.19, 3.59, 46.49], [-8.56, 3.59, 44.26], [-3.84, 0.47, 44.23], [-6.2, 0.47, 41.92], [-6.2, 3.59, 41.92], [-3.84, 3.59, 39.62], [-8.57, 0.47, 39.62], [-6.2, 0.47, 37.33], [-6.2, 3.59, 37.33], [-3.84, 3.59, 35.03], [-3.84, 0.47, 35.03], [-6.2, 0.48, 32.71], [-6.2, 3.6, 32.79], [-4.0, 3.61, 30.43], [-3.93, 0.49, 30.39], [-10.94, 0.46, 46.43], [-10.92, 3.59, 46.49], [-13.29, 3.59, 44.26], [-8.57, 0.47, 44.23], [-10.93, 0.47, 41.92], [-10.93, 3.59, 41.92], [-8.57, 3.59, 39.62], [-13.3, 0.47, 39.62], [-10.93, 0.47, 37.33], [-10.93, 3.59, 37.33], [-8.57, 3.59, 35.03], [-8.57, 0.47, 35.03], [-10.86, 0.46, 32.65], [-10.85, 3.58, 32.74], [-8.41, 3.61, 30.43], [-8.47, 0.49, 30.39]], "largest_force_eV_per_A": 0.014}, "notes_on_the_results": {"warnings": ["The slab of KBr carries a field, by which its levels are put 0.16 eV higher at the interface than in its middle. The values are less sure for that."]}, "run_times": ["structure search with the learned potential PET-MAD and D3 (216 atoms): 804 s on 16 vCPUs (AMD EPYC).", "r²SCAN+rVV10 potentials and edges of a bulk crystal in our DFT code, 2 runs (2 to 14 atoms): 4 to 6 s each on 16 vCPUs (AMD EPYC).", "HSE06 band edges of a bulk crystal in our DFT code, 2 runs (2 to 14 atoms): 11 to 13 s each on 16 vCPUs (AMD EPYC, Intel Xeon).", "r²SCAN+rVV10 relaxation of a slab in our DFT code, 3 runs (48 to 216 atoms): 47 to 1,690 s each on 16 vCPUs (AMD EPYC, Intel Xeon).", "r²SCAN+rVV10 single point of a slab in our DFT code, 3 runs (48 to 216 atoms): 41 to 584 s each on 16 vCPUs (AMD EPYC, Intel Xeon)."]}